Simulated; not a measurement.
{"formula": "Fr2NaGaCl6", "space_group": "Fm-3m", "property": "Bader charges", "method": {"name": "r²SCAN+rVV10, with Bader's analysis of the density", "program": "our DFT code", "known_error": "In our tests on over 100 crystals, our DFT code's and VASP's mean charges of an element differed by 0.01 e in the median, and by about 0.3 e at most, in perchlorates, where our DFT code's match a calculation with all the electrons."}, "notes": ["A Bader charge is not an oxidation state: in a salt it's usually smaller, and in an alloy it also counts how the atoms share the space.", "Our own script averages the atoms' charges, and gives any maximum of the density on a bond between two like atoms of a non-metal or metalloid to those atoms.", "The values leave out spin–orbit coupling.", "The remaining notes are on the crystal's structure and ground state.", "Nearly all the compounds of Fr from which the hull is built are copies of like elements' compounds, so a missing competing phase is likelier than usual.", "The gap of a halide in r²SCAN+rVV10 is typically 25 to 35% too narrow, by our tests."], "structure": {"cell": {"a": 10.334}, "sites": [["Fr", "8c", 0.25, 0.25, 0.25], ["Na", "4a", 0, 0, 0], ["Ga", "4b", 0.5, 0.5, 0.5], ["Cl", "24e", 0.2692, 0, 0]], "relaxed_in": "r²SCAN+rVV10", "starting_structure": "a guess, made by putting other elements into another crystal's structure, with its cell estimated from like compounds, by learned potentials and a fit to DFT's volumes"}, "values": {"mean_charges_e": {"Fr": 0.88, "Na": 0.89, "Ga": 1.71, "Cl": -0.73}, "mean_basin_volumes_Å3": {"Fr": 38.8, "Na": 9.2, "Ga": 9.1, "Cl": 30.0}}, "ground_state": {"method": "r²SCAN+rVV10", "program": "our DFT code", "energy_above_hull_meV_per_atom": 10, "magnetic_order": "none"}, "run_times": {"this_property": ["Our DFT code, r²SCAN+rVV10 single point with Bader charges (10 atoms, 5×5×5 k-mesh): 36 s on 4 vCPUs (Intel Xeon)."]}}